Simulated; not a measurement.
{"formula": "Fr3BeH5", "space_group": "I4/mcm", "property": "band gap", "method": {"name": "HSE06, without phonons or spin–orbit coupling, but for the values that name the coupling", "program": "dft", "known_error": "In our tests on 150 semiconductors to which it gave 1 to 4 eV, HSE06 missed the measured gap by 0.3 eV on average, and was up to about 1 eV too narrow in ionic ones."}, "notes": ["HSE06's band edges were sought on its k-mesh, at points where the ground state's bands lie at or near their edges, and where its own levels pointed to a narrower gap. So a place that symmetry doesn't fix is usually taken from those bands, and is only rough.", "The change that spin–orbit coupling makes to the gap is from HSE06 made self-consistent with it.", "Coordinates of k are in the reciprocal axes of the conventional cell.", "The remaining notes are on the crystal's structure and ground state.", "Nearly all the compounds of Fr from which the hull is built are copies of like elements' compounds, so a missing competing phase is likelier than usual."], "structure": {"cell": {"a": 8.297, "c": 12.052}, "sites": [["Fr", "4a", 0, 0, 0.25], ["Fr", "8h", 0.1764, 0.6764, 0], ["Be", "4b", 0, 0.5, 0.25], ["H", "4c", 0, 0, 0], ["H", "16l", 0.1028, 0.6028, 0.3212]], "relaxed_in": "r²SCAN", "starting_structure": "a guess, made by putting other elements into another crystal's structure, with its cell estimated from like compounds, by learned potentials and a fit to DFT's volumes"}, "values": {"band_gap_eV": 3.36, "gap_type": "indirect", "valence_top_at": "Γ", "conduction_bottom_at": "near k = (0.13, 0.13, 0)", "least_direct_gap_eV": 3.41, "least_direct_gap_at": "Γ", "band_gap_with_spin_orbit_eV": 3.33, "least_direct_gap_with_spin_orbit_eV": 3.38}, "ground_state": {"method": "r²SCAN", "program": "dft", "energy_above_hull_meV_per_atom": 10, "band_gap_eV": 2.88, "band_gap_with_spin_orbit_eV": 2.86, "magnetic_order": "none"}, "notes_on_the_results": {"notes": ["At their nearest, the two edges' k-points lie 0.14 Å⁻¹ apart."]}, "run_times": {"this_property": ["HSE06 single point with band energies (18 atoms, 3×3×3 k-mesh, bands at 2 k-points): 27 s on 32 vCPUs (Intel Xeon).", "HSE06 single point with band energies (18 atoms, 2×2×2 k-mesh, bands at 1 k-point): 15 s on 16 vCPUs (Intel Xeon).", "HSE06+SOC single point with band energies (18 atoms, 2×2×2 k-mesh, bands at 1 k-point): 10 min on 32 vCPUs (Intel Xeon).", "Together these used 5.7 vCPU-hours."]}}